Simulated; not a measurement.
{"solid": "CoF3", "about": "A crystal that was tested as a rival to conductors in their atomic layer deposition. It may be unstable, or no solid at these temperatures. It was relaxed from a database's structure, with no shaking. No other forms were searched, so this needn't be the lowest or the usual one.", "method": "Plane-wave PAW DFT, with no Hubbard U or spin–orbit coupling. rev-vdW-DF2 made the structures, and the other functionals are single points on those. Each energy had a search for lower electronic states, and is extrapolated to no smearing. optB88-vdW is close kin to rev-vdW-DF2, so their agreement shows little, and RPBE has no dispersion, which leaves layered and molecular crystals strained or unbound. Every functional's thermal terms come from rev-vdW-DF2's harmonic phonons (by phonopy), at a fixed volume, with no electronic, magnetic or configurational entropy. Melting, sublimation and other changes of phase are ignored.", "lab_check": "This sort of solid hasn't been checked against measurements here.", "formation_in_eV_an_atom": {"from": "solid Co and F₂ as an ideal gas at 1 bar", "static_energy": {"rev-vdW-DF2": -1.843, "r²SCAN+rVV10": -2.193, "optB88-vdW": -1.95, "RPBE": -1.592}, "agreement_on_that": "The methods agree on the sign, and range over 0.60 eV an atom, or 32% of their mean.", "enthalpy_at_298_K": {"rev-vdW-DF2": -1.823, "r²SCAN+rVV10": -2.173, "optB88-vdW": -1.93, "RPBE": -1.573}, "free_energy_at_200_°C": {"rev-vdW-DF2": -1.505, "r²SCAN+rVV10": -1.854, "optB88-vdW": -1.612, "RPBE": -1.254}, "free_energy_at_300_°C": {"rev-vdW-DF2": -1.439, "r²SCAN+rVV10": -1.789, "optB88-vdW": -1.546, "RPBE": -1.188}, "free_energy_at_400_°C": {"rev-vdW-DF2": -1.374, "r²SCAN+rVV10": -1.724, "optB88-vdW": -1.481, "RPBE": -1.124}}, "in_rev-vdW-DF2": {"space_group": "R-3c (167)", "begun_in": "C2/c", "volume_in_Å³_an_atom": 10.03, "shortest_distances_in_Å": {"Co–F": 1.857, "F–F": 2.62}, "structure": {"cell": {"a_Å": 4.659, "b_Å": 4.659, "c_Å": 5.045, "alpha": 117.498, "beta": 117.498, "gamma": 60.0}, "fractional_positions": "Co 0.5000 0.0000 0.0000; Co 0.0000 0.5000 0.5000; F 0.4019 0.2500 0.7500; F 0.7500 0.5981 0.7500; F 0.0981 0.9019 0.7500; F 0.5981 0.7500 0.2500; F 0.2500 0.4019 0.2500; F 0.9019 0.0981 0.2500"}, "phonons": {"atoms_in_the_supercell": 48, "highest_in_cm⁻¹_with_no_LO–TO_splitting": 571, "zero_point_energy_in_eV_an_atom": 0.066, "entropy_at_298_K_in_J/K_a_mole_of_formula_units": 69.8}}, "Kohn–Sham_gap_in_eV_on_the_k-mesh,_which_can_miss_the_band_edges_or_a_crossing": {"rev-vdW-DF2": 0.58, "r²SCAN+rVV10": 1.77, "optB88-vdW": 0.67, "RPBE": 0.65}, "doubts": ["Only collinear magnetic orders that fit this cell were searched. Without a U these functionals describe such a salt's open d shells poorly."], "run_times": ["rev-vdW-DF2 relaxation of a crystal (8 atoms): 13 s on 16 vCPUs (AMD EPYC).", "rev-vdW-DF2 single point, with a search for lower electronic states (8 atoms): 28 s on 16 vCPUs (AMD EPYC).", "r²SCAN+rVV10 single point, with a search for lower electronic states (8 atoms): 131 s on 16 vCPUs (AMD EPYC).", "optB88-vdW single point, with a search for lower electronic states (8 atoms): 20 s on 16 vCPUs (AMD EPYC).", "RPBE single point, with a search for lower electronic states (8 atoms): 51 s on 16 vCPUs (AMD EPYC).", "rev-vdW-DF2 forces for phonopy's finite displacements, in the DFT code (48 atoms): 83 s on 16 vCPUs (AMD EPYC)."]}